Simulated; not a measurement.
{"property": "nucleation of a metal on a surface: a small cluster, flat against heaped", "metal": "Ru", "atoms": 2, "substrate": "bare β-Mo₂N(001)", "series": ["Ru clusters on bare β-Mo₂N(001), by the number of atoms", "Clusters of 2 atoms on bare β-Mo₂N(001), by the metal", "Clusters of 2 Ru atoms, by the substrate"], "slab": "The slab was cut from the bulk crystal, with 4 atomic layers. The lowest 2 are held at the bulk's places. Its cell has 96 atoms. In r²SCAN+rVV10 this slab is slightly lower with weak magnetic moments, which may be an artefact of the functional.", "method": "Plane-wave PAW DFT, with a dipole correction, a 3×3 k-mesh and 0.15 eV of Gaussian smearing, from which the energies are extrapolated to none. PBEsol (cutoff 510 eV) chose the structures. r²SCAN+rVV10 (510 eV) and RPBE (510 eV) relaxed those again wherever they give a value, with no wider search. All are on r²SCAN+rVV10's lattice. In the DFT code each final energy had a search for lower electronic states with collinear spins, which doesn't try every magnetic order. There is no spin–orbit, zero-point or thermal term, and no vibrations were calculated. The free atom is in each method's lowest state, which needn't be the real atom's.", "search": "The learned potentials PET-MAD-S v1.6.0 and PET-OMat-S v1.0.0 (with D3) and a third one relaxed 350 random, grown and altered starts, and any that split or came within 4.3 Å of its periodic image was dropped. PBEsol at 450 eV on a 2×2 k-mesh shifted off Γ began to relax 13 of their low structures, and went on with 7, of which 4 had the full settings. A potential also chose some of the relaxations' steps, but every structure here ends on DFT's own forces (at most 0.06 eV/Å, or 0.08 in the other relaxed methods).", "definitions": "A cluster is heaped if an atom sits on top of others, or stands over 1.2 Å above one and clearly further from the slab, so an upright one counts. Any other is called flat, and can be tilted, puckered or even three-dimensional. Either may be a saddle. One under which a bond of the slab has parted counts apart, as reacted. Reactions, alloying and defects weren't searched for. But for their difference, the energies are of the lower of flat and heaped, and a positive binding is a gain.", "known_errors": "This method missed our own marks against measurements. In r²SCAN+rVV10, dimers' binding on metals had a median error of 47% (0.09 eV; always guessing the measured median gives 34%), too strong in 6 of 14, with the right sign in 10 of 11 changes over 0.1 eV. Lone atoms' binding, nearly all on metals, had a median error of 26% (0.53 eV; always guessing the measured median gives 15%), too strong in 21 of 26, with the right sign in 48 of 62 changes over 0.1 eV. Whether the flat cluster of six is the lower gave the observed wetting in 50 of 59 pairs, and wrongly said 'wets' in 9 and 'does not wet' in 0, while guessing that metals alone are wetted gets 50. No nitride, silica or passivated face was among these. A search of twice the effort from another seed, on 25 random pairs of this sort, ended over 0.1 eV lower for 8 of 129 structures and as much higher for 1 (by at most 1.2 eV, or 11% of that one's binding against free atoms). It found 6 forms that the first hadn't, and missed 3. With a denser mesh (and a metal one layer thicker) or a wider sheet, the binding per atom of 12 clusters of four against free atoms moved by at most 0.09 eV (2%). Heaped less flat moved by at most 0.11 eV (10% of its mean size), but for one case whose new search missed the lowest heap, by 2.0 eV.", "doubts": ["Some of these results are doubtful; see the notes after them."], "energies_eV": {"heaped less flat, for the whole cluster (positive if flat is lower)": {"PBEsol": 2.51, "r²SCAN+rVV10": 1.99, "RPBE": 1.65}, "binding per atom, against lone adatoms": {"PBEsol": 0.01, "r²SCAN+rVV10": -0.07, "RPBE": -0.13}, "binding of the last atom, against a lone adatom": {"PBEsol": 0.02, "r²SCAN+rVV10": -0.15, "RPBE": -0.26}, "energy per atom over the bulk metal": {"PBEsol": 1.7, "r²SCAN+rVV10": 1.7, "RPBE": 1.6}, "binding per atom, against free atoms": {"PBEsol": 6.07, "r²SCAN+rVV10": 4.97, "RPBE": 4.37}}, "agreement_on_the_sign": {"heaped less flat, for the whole cluster (positive if flat is lower)": "all 3 methods agree", "binding per atom, against lone adatoms": "too close to tell, as a value is within 0.04 eV of zero"}, "reacted_over_the_lowest_intact_in_PBEsol_eV": -1.23, "structures_in_PBEsol": {"surface_cell_ang": [[12.01, 0.0], [0.0, 12.01]], "flat": {"shape": "a line", "raised_atoms": 0, "distances_between_neighbours_ang": [2.46], "each_atom's_nearest_in_the_slab_ang": ["N 1.93", "Mo 2.40, Mo 2.52, Mo 2.58, Mo 2.74"], "heights_over_the_clean_slab's_highest_atom_but_H_ang": [1.45, 1.03], "largest_move_of_a_slab_atom_but_H_ang": 0.38, "bader_charge_e": -0.6, "atoms'_Hirshfeld_moments_muB": [0.0, 0.0], "moment_of_the_cell_muB": 0.0, "work_function_eV": 4.06, "binding_within_the_cluster_lifted_off_and_frozen_eV": 3.54, "binding_of_that_frozen_cluster_to_the_slab_eV": 8.6, "distance_to_its_periodic_image_ang": 9.6, "atoms_from_its_middle_ang": ["Ru 1.20 0.20 0.21", "Ru -1.20 -0.20 -0.21"], "nearest_slab_atoms_ang": ["N 2.33 -0.26 -1.28", "Mo 0.42 1.60 -1.50", "Mo -2.56 -1.67 -1.54", "Mo -2.55 1.48 -1.52", "Mo 0.48 -1.72 -1.44", "Mo -1.01 -0.08 -3.23", "N -4.08 -0.07 -1.30", "Mo 3.53 1.44 -1.50", "N -1.02 -3.19 -1.28"]}, "heaped": {"shape": "a line", "raised_atoms": 1, "distances_between_neighbours_ang": [2.16], "each_atom's_nearest_in_the_slab_ang": ["Mo 4.12", "Mo 2.55, Mo 2.56, Mo 2.58, Mo 2.58"], "heights_over_the_clean_slab's_highest_atom_but_H_ang": [3.34, 1.18], "largest_move_of_a_slab_atom_but_H_ang": 0.09, "bader_charge_e": -0.5, "atoms'_Hirshfeld_moments_muB": [2.1, 0.2], "moment_of_the_cell_muB": 2.3, "work_function_eV": 3.97, "binding_within_the_cluster_lifted_off_and_frozen_eV": 4.3, "binding_of_that_frozen_cluster_to_the_slab_eV": 5.33, "distance_to_its_periodic_image_ang": 12.0, "atoms_from_its_middle_ang": ["Ru -0.01 0.06 1.08", "Ru 0.01 -0.06 -1.08"], "nearest_slab_atoms_ang": ["Mo -1.48 1.43 -2.51", "Mo 1.51 -1.57 -2.51", "Mo 1.51 1.43 -2.56", "Mo -1.48 -1.56 -2.56", "Mo 0.01 -0.07 -4.30", "N 0.01 3.00 -2.32", "N -3.05 -0.06 -2.32", "N 3.08 -0.08 -2.32", "N 0.02 -3.13 -2.32"]}, "reacted": {"shape": "a line", "distances_between_neighbours_ang": [2.57], "each_atom's_nearest_in_the_slab_ang": ["Mo 2.55, Mo 2.60, Mo 2.62, Mo 2.66", "N 1.95"], "heights_over_the_clean_slab's_highest_atom_but_H_ang": [1.17, 0.82], "slab_bonds_parted": {"Mo–N": 3}, "largest_move_of_a_slab_atom_but_H_ang": 1.88, "bader_charge_e": -0.75, "atoms'_Hirshfeld_moments_muB": [0.6, 0.0], "moment_of_the_cell_muB": 0.8, "work_function_eV": 4.11, "distance_to_its_periodic_image_ang": 9.5, "atoms_from_its_middle_ang": ["Ru -0.03 -1.27 0.18", "Ru 0.03 1.27 -0.18"], "nearest_slab_atoms_ang": ["N -0.02 3.21 0.02", "Mo 1.69 0.05 -1.35", "Mo -1.76 -0.04 -1.24", "Mo -1.48 -2.85 -1.30", "Mo 1.48 -2.85 -1.27", "Mo 1.52 3.31 -1.20", "Mo -1.45 3.31 -1.27", "Mo 0.02 1.63 -3.02", "Mo 0.01 -1.34 -3.04", "N 0.02 -4.40 -1.01", "N -3.17 -1.49 -0.98", "N 3.13 -1.46 -1.02"]}}, "lone_adatom": {"binding_against_the_free_atom_eV": {"PBEsol": 6.06, "r²SCAN+rVV10": 5.05, "RPBE": 4.5}, "in_PBEsol": {"each_atom's_nearest_in_the_slab_ang": ["Mo 2.39, Mo 2.57, Mo 2.57"], "heights_over_the_clean_slab's_highest_atom_but_H_ang": [1.29], "largest_move_of_a_slab_atom_but_H_ang": 0.14, "bader_charge_e": -0.5, "atoms'_Hirshfeld_moments_muB": [0.0], "moment_of_the_cell_muB": 0.0, "work_function_eV": 3.84}}, "free_atom's_unpaired_electrons": {"PBEsol": 4.0, "r²SCAN+rVV10": 4.0, "RPBE": 4.0}, "bulk_metal_cohesive_energy_eV": {"PBEsol": 7.77, "r²SCAN+rVV10": 6.67, "RPBE": 5.98}, "clean_slab_in_PBEsol": {"work_function_eV": 3.91}, "notes_on_the_results": {"doubts": ["With 1 and 2 Ru a reacted structure lies lower in PBEsol, so the intact ones that the energies use are only metastable.", "The clean slab is magnetic in r²SCAN+rVV10, which may be an artefact, and the energies there include whatever of that magnetism the metal quenches."]}, "run_times": ["relaxations with a learned potential, and not DFT, 5 runs (97 to 98 atoms): 1 to 14 s each on one shared H100.", "search for a cluster's structures on the learned potential PET-MAD-S v1.6.0, 2 runs (97 to 98 atoms): 562 to 781 s each on 8 vCPUs (AMD EPYC).", "search for a cluster's structures on the learned potential PET-OMat-S v1.0.0, 2 runs (97 to 98 atoms): 159 to 512 s each on 8 vCPUs (AMD EPYC).", "PBEsol points of a first look at a cluster, in the DFT code, 11 runs (97 to 98 atoms): 120 to 233 s each on 16 vCPUs (AMD EPYC, Intel Xeon).", "PBEsol points of a first look at a cluster (first steps chosen on PET-MAD-S v1.6.0, corrected to them), in the DFT code, 6 runs (97 to 98 atoms): 136 to 320 s each on 16 vCPUs (AMD EPYC, Intel Xeon).", "PBEsol points of a first look at a cluster (first steps chosen on PET-OMat-S v1.0.0, corrected to them), in the DFT code, 6 runs (97 to 98 atoms): 131 to 396 s each on 16 vCPUs (AMD EPYC, Intel Xeon).", "PBEsol points that relax a cluster (first steps chosen on PET-MAD-S v1.6.0, corrected to them), in the DFT code, 2 runs (98 atoms): 153 to 243 s each on 8 vCPUs (AMD EPYC, Intel Xeon).", "PBEsol points that relax a cluster (first steps chosen on PET-OMat-S v1.0.0, corrected to them), in the DFT code, 2 runs (97 to 98 atoms): 100 to 120 s each on 8 vCPUs (AMD EPYC, Intel Xeon).", "PBEsol points that relax a cluster, in the DFT code, 3 runs (97 to 98 atoms): 99 to 332 s each on 8 vCPUs (AMD EPYC, Intel Xeon).", "PBEsol points that relax a cluster (first steps chosen on PET-MAD-S v1.6.0, corrected to them), in the DFT code (98 atoms): 532 s on 16 vCPUs (AMD EPYC).", "PBEsol points that relax a cluster, in the DFT code (98 atoms): 105 s on 16 vCPUs (AMD EPYC).", "PBEsol points that relax a cluster, with the search for lower states (first steps chosen on PET-MAD-S v1.6.0, corrected to them), in the DFT code, 2 runs (98 atoms): 312 to 714 s each on 32 vCPUs (AMD EPYC).", "PBEsol points that relax a cluster, with the search for lower states (first steps chosen on PET-OMat-S v1.0.0, corrected to them), in the DFT code, 3 runs (97 to 98 atoms): 278 to 377 s each on 32 vCPUs (AMD EPYC).", "PBEsol points that relax a cluster, with the search for lower states, in the DFT code, 2 runs (97 to 98 atoms): 253 to 438 s each on 32 vCPUs (AMD EPYC).", "r²SCAN+rVV10 points that relax a cluster, with the search for lower states (first steps chosen on PET-MAD-S v1.6.0, corrected to them), in the DFT code (98 atoms): 2,927 s on 32 vCPUs (Intel Xeon).", "RPBE points that relax a cluster, with the search for lower states (first steps chosen on PET-MAD-S v1.6.0, corrected to them), in the DFT code (98 atoms): 400 s on 32 vCPUs (AMD EPYC).", "PBEsol single points of a cluster lifted off its slab, with the search for lower states, in the DFT code, 2 runs (2 atoms): 38 to 96 s each on 8 vCPUs (Intel Xeon).", "r²SCAN+rVV10 points that relax a cluster, with the search for lower states, in the DFT code, 2 runs (97 to 98 atoms): 1,266 to 1,942 s each on 32 vCPUs (AMD EPYC).", "RPBE points that relax a cluster, with the search for lower states, in the DFT code, 2 runs (97 to 98 atoms): 355 to 594 s each on 32 vCPUs (AMD EPYC, Intel Xeon).", "r²SCAN+rVV10 relaxation of a clean slab (96 atoms): 4,029 s on 16 vCPUs (AMD EPYC).", "PBEsol relaxation of a clean slab, 2 runs (96 atoms): 168 to 531 s each on 16 vCPUs (AMD EPYC).", "test of whether clusters break a slab's bonds, on the learned potential PET-MAD-S v1.6.0 (100 atoms): 245 s on 4 vCPUs (AMD EPYC).", "test of whether clusters break a slab's bonds, on the learned potential PET-OMat-S v1.0.0 (100 atoms): 177 s on 4 vCPUs (AMD EPYC).", "drawing of a cluster's random starts, 14 runs (97 to 102 atoms): 2 to 3 s each on 4 vCPUs (AMD EPYC).", "RPBE relaxation of a clean slab, 2 runs (96 atoms): 236 to 641 s each on 16 vCPUs (AMD EPYC).", "PBEsol single point of a clean slab, with the search for lower states, in the DFT code (96 atoms): 425 s on 16 vCPUs (AMD EPYC).", "PBEsol states of a free atom in the DFT code (1 atoms): 14 s on 8 vCPUs (AMD EPYC).", "PBEsol relaxation of a bulk metal in the DFT code (2 atoms): 10 s on 8 vCPUs (AMD EPYC).", "r²SCAN+rVV10 single point of a clean slab, with the search for lower states, in the DFT code (96 atoms): 1,066 s on 16 vCPUs (AMD EPYC).", "r²SCAN+rVV10 states of a free atom in the DFT code (1 atoms): 43 s on 8 vCPUs (AMD EPYC).", "r²SCAN+rVV10 relaxation of a bulk metal in the DFT code (2 atoms): 17 s on 8 vCPUs (AMD EPYC).", "RPBE single point of a clean slab, with the search for lower states, in the DFT code (96 atoms): 553 s on 16 vCPUs (AMD EPYC).", "RPBE states of a free atom in the DFT code (1 atoms): 18 s on 8 vCPUs (AMD EPYC).", "RPBE relaxation of a bulk metal in the DFT code (2 atoms): 10 s on 8 vCPUs (AMD EPYC)."]}